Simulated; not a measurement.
{"series": "Pd clusters on TiN(111), with a full layer of O in the places of the next N", "what_changes": "the number of atoms", "about": "These values are gathered from the members' own records, and the series may have further members that aren't given here. A pair of members is compared in the methods that have both. The methods disagree on it if two put it in opposite orders, each by more than any stated margin, and it's otherwise too close to tell if one is within that margin. Signs are counted likewise. A percentage is null where the mean size is within the margin. Agreement between methods doesn't show that they're right.", "quantities": [{"quantity": "binding of the last atom, against a lone adatom, in eV", "methods_and_checks": ["Slab DFT in our DFT code, on the lowest flat and heaped clusters that a search with learned potentials and DFT found. Each semilocal method relaxed those, and any hybrid's or VASP's values are single points. A positive binding is a gain. One that breaks or much stretches a bond of the slab counts as reacted, and is used only where no other was found, or where most clusters react. A cluster is heaped if an atom sits on top of others, or stands over 1.2 Å above one and clearly further from the slab, so an upright one counts. Any other is called flat, and can be tilted, puckered or even three-dimensional. Either may be a saddle. This method missed our own marks against measurements. In r²SCAN+rVV10, dimers' binding on metals had a median error of 47% (0.09 eV; always guessing the measured median gives 34%), too strong in 6 of 14, with the right sign in 10 of 11 changes over 0.1 eV. Lone atoms' binding, nearly all on metals, had a median error of 26% (0.53 eV; always guessing the measured median gives 15%), too strong in 21 of 26, with the right sign in 48 of 62 changes over 0.1 eV. Whether the flat cluster of six is the lower gave the observed wetting in 50 of 59 pairs, and wrongly said 'wets' in 9 and 'does not wet' in 0, while guessing that metals alone are wetted gets 50. No nitride, silica or passivated face was among these. The search can miss a form's lowest cluster, and the slab, its mesh or a sheet's cell can be too small. A search of twice the effort from another seed, on 25 random pairs whose surface mostly stays intact, ended over 0.1 eV lower for 8 of 129 structures and as much higher for 1 (by at most 1.2 eV, or 11% of that one's binding against free atoms). It found 6 forms that the first hadn't, and missed 3. With a denser mesh (and a metal one layer thicker) or a wider sheet, the binding per atom of 12 clusters of four against free atoms moved by at most 0.09 eV (2%). Heaped less flat moved by at most 0.11 eV (10% of its mean size), but for one case whose new search missed the lowest heap, by 2.0 eV."], "members": [{"member": "2 atoms", "note": "Its own record lists doubts.", "r²SCAN+rVV10": 0.27, "RPBE": 0.25, "PBEsol": 0.28}, {"member": "3 atoms", "note": "Its own record lists doubts.", "r²SCAN+rVV10": 0.75, "RPBE": 0.97, "PBEsol": 0.74}, {"member": "4 atoms", "note": "Its own record lists doubts.", "r²SCAN+rVV10": 1.89, "RPBE": 1.87, "PBEsol": 1.8}, {"member": "5 atoms", "note": "Its own record lists doubts.", "r²SCAN+rVV10": 1.07, "RPBE": 0.88, "PBEsol": 1.12}, {"member": "6 atoms", "note": "Its own record lists doubts.", "r²SCAN+rVV10": 1.29, "RPBE": 1.41, "PBEsol": 1.5}], "agreement": {"margin": 0.05, "all methods": {"on_each_member's_sign": {"agree": 5, "disagree": 0}, "on_each_pair's_order": {"agree": 9, "disagree": 1}}, "RPBE against r²SCAN+rVV10": {"on_each_member's_sign": {"agree": 5, "disagree": 0}, "on_each_pair's_order": {"agree": 9, "disagree": 1}, "mean_difference": 0.022, "mean_absolute_difference_as_percent_of_the_mean_size": 10.8, "mean_absolute_difference_in_changes_between_members_as_percent_of_their_mean_size": 25.4}, "PBEsol against r²SCAN+rVV10": {"on_each_member's_sign": {"agree": 5, "disagree": 0}, "on_each_pair's_order": {"agree": 10, "disagree": 0}, "mean_difference": 0.034, "mean_absolute_difference_as_percent_of_the_mean_size": 7.0, "mean_absolute_difference_in_changes_between_members_as_percent_of_their_mean_size": 17.5}}}, {"quantity": "energy per atom over the bulk metal, in eV", "methods_and_checks": ["Slab DFT in our DFT code, on the lowest flat and heaped clusters that a search with learned potentials and DFT found. Each semilocal method relaxed those, and any hybrid's or VASP's values are single points. A positive binding is a gain. One that breaks or much stretches a bond of the slab counts as reacted, and is used only where no other was found, or where most clusters react. A cluster is heaped if an atom sits on top of others, or stands over 1.2 Å above one and clearly further from the slab, so an upright one counts. Any other is called flat, and can be tilted, puckered or even three-dimensional. Either may be a saddle. This method missed our own marks against measurements. In r²SCAN+rVV10, dimers' binding on metals had a median error of 47% (0.09 eV; always guessing the measured median gives 34%), too strong in 6 of 14, with the right sign in 10 of 11 changes over 0.1 eV. Lone atoms' binding, nearly all on metals, had a median error of 26% (0.53 eV; always guessing the measured median gives 15%), too strong in 21 of 26, with the right sign in 48 of 62 changes over 0.1 eV. Whether the flat cluster of six is the lower gave the observed wetting in 50 of 59 pairs, and wrongly said 'wets' in 9 and 'does not wet' in 0, while guessing that metals alone are wetted gets 50. No nitride, silica or passivated face was among these. The search can miss a form's lowest cluster, and the slab, its mesh or a sheet's cell can be too small. A search of twice the effort from another seed, on 25 random pairs whose surface mostly stays intact, ended over 0.1 eV lower for 8 of 129 structures and as much higher for 1 (by at most 1.2 eV, or 11% of that one's binding against free atoms). It found 6 forms that the first hadn't, and missed 3. With a denser mesh (and a metal one layer thicker) or a wider sheet, the binding per atom of 12 clusters of four against free atoms moved by at most 0.09 eV (2%). Heaped less flat moved by at most 0.11 eV (10% of its mean size), but for one case whose new search missed the lowest heap, by 2.0 eV."], "members": [{"member": "2 atoms", "note": "Its own record lists doubts.", "r²SCAN+rVV10": 2.48, "RPBE": 2.11, "PBEsol": 2.53}, {"member": "3 atoms", "note": "Its own record lists doubts.", "r²SCAN+rVV10": 2.27, "RPBE": 1.83, "PBEsol": 2.33}, {"member": "4 atoms", "note": "Its own record lists doubts.", "r²SCAN+rVV10": 1.89, "RPBE": 1.47, "PBEsol": 1.97}, {"member": "5 atoms", "note": "Its own record lists doubts.", "r²SCAN+rVV10": 1.82, "RPBE": 1.44, "PBEsol": 1.88}, {"member": "6 atoms", "note": "Its own record lists doubts.", "r²SCAN+rVV10": 1.74, "RPBE": 1.34, "PBEsol": 1.77}], "agreement": {"margin": 0.04, "all methods": {"on_each_member's_sign": {"agree": 5, "disagree": 0}, "on_each_pair's_order": {"agree": 9, "disagree": 0, "too_close_to_tell": 1}}, "RPBE against r²SCAN+rVV10": {"on_each_member's_sign": {"agree": 5, "disagree": 0}, "on_each_pair's_order": {"agree": 9, "disagree": 0, "too_close_to_tell": 1}, "mean_difference": -0.402, "mean_absolute_difference_as_percent_of_the_mean_size": 19.7, "mean_absolute_difference_in_changes_between_members_as_percent_of_their_mean_size": 9.3}, "PBEsol against r²SCAN+rVV10": {"on_each_member's_sign": {"agree": 5, "disagree": 0}, "on_each_pair's_order": {"agree": 10, "disagree": 0}, "mean_difference": 0.056, "mean_absolute_difference_as_percent_of_the_mean_size": 2.7, "mean_absolute_difference_in_changes_between_members_as_percent_of_their_mean_size": 5.7}}}, {"quantity": "heaped less flat, for the whole cluster (positive if flat is lower), in eV", "methods_and_checks": ["Slab DFT in our DFT code, on the lowest flat and heaped clusters that a search with learned potentials and DFT found. Each semilocal method relaxed those, and any hybrid's or VASP's values are single points. A positive binding is a gain. One that breaks or much stretches a bond of the slab counts as reacted, and is used only where no other was found, or where most clusters react. A cluster is heaped if an atom sits on top of others, or stands over 1.2 Å above one and clearly further from the slab, so an upright one counts. Any other is called flat, and can be tilted, puckered or even three-dimensional. Either may be a saddle. This method missed our own marks against measurements. In r²SCAN+rVV10, dimers' binding on metals had a median error of 47% (0.09 eV; always guessing the measured median gives 34%), too strong in 6 of 14, with the right sign in 10 of 11 changes over 0.1 eV. Lone atoms' binding, nearly all on metals, had a median error of 26% (0.53 eV; always guessing the measured median gives 15%), too strong in 21 of 26, with the right sign in 48 of 62 changes over 0.1 eV. Whether the flat cluster of six is the lower gave the observed wetting in 50 of 59 pairs, and wrongly said 'wets' in 9 and 'does not wet' in 0, while guessing that metals alone are wetted gets 50. No nitride, silica or passivated face was among these. The search can miss a form's lowest cluster, and the slab, its mesh or a sheet's cell can be too small. A search of twice the effort from another seed, on 25 random pairs whose surface mostly stays intact, ended over 0.1 eV lower for 8 of 129 structures and as much higher for 1 (by at most 1.2 eV, or 11% of that one's binding against free atoms). It found 6 forms that the first hadn't, and missed 3. With a denser mesh (and a metal one layer thicker) or a wider sheet, the binding per atom of 12 clusters of four against free atoms moved by at most 0.09 eV (2%). Heaped less flat moved by at most 0.11 eV (10% of its mean size), but for one case whose new search missed the lowest heap, by 2.0 eV."], "members": [{"member": "3 atoms", "note": "Its own record lists doubts.", "r²SCAN+rVV10": 0.35, "RPBE": -0.17, "PBEsol": 0.21}, {"member": "4 atoms", "note": "Its own record lists doubts.", "r²SCAN+rVV10": -1.08, "RPBE": -1.24, "PBEsol": -1.06}, {"member": "5 atoms", "note": "Its own record lists doubts.", "r²SCAN+rVV10": -1.22, "RPBE": -1.36, "PBEsol": -1.26}, {"member": "6 atoms", "note": "Its own record lists doubts.", "r²SCAN+rVV10": -1.48, "RPBE": -1.91, "PBEsol": -1.69}], "agreement": {"margin": 0.05, "all methods": {"on_each_member's_sign": {"agree": 3, "disagree": 1}, "on_each_pair's_order": {"agree": 6, "disagree": 0}}, "RPBE against r²SCAN+rVV10": {"on_each_member's_sign": {"agree": 3, "disagree": 1}, "on_each_pair's_order": {"agree": 6, "disagree": 0}, "mean_difference": -0.312, "mean_absolute_difference_as_percent_of_the_mean_size": 30.3, "mean_absolute_difference_in_changes_between_members_as_percent_of_their_mean_size": 25.0}, "PBEsol against r²SCAN+rVV10": {"on_each_member's_sign": {"agree": 4, "disagree": 0}, "on_each_pair's_order": {"agree": 6, "disagree": 0}, "mean_difference": -0.0925, "mean_absolute_difference_as_percent_of_the_mean_size": 9.9, "mean_absolute_difference_in_changes_between_members_as_percent_of_their_mean_size": 14.0}}}]}